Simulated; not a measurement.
{"formula": "Nb3Se5", "space_group": "P1", "property": "Bader charges", "method": {"name": "r²SCAN, with Bader's analysis of the density", "program": "our DFT code", "known_error": "In our tests on over 100 crystals, our DFT code's and VASP's mean charges of an element differed by 0.01 e in the median, and by about 0.3 e at most, in perchlorates, where our DFT code's match a calculation with all the electrons."}, "notes": ["Sites are numbered by element in the order of the structure's list, and are given only where an element's atoms differ by 0.05 e or more.", "A Bader charge is not an oxidation state: in a salt it's usually smaller, and in an alloy it also counts how the atoms share the space.", "Our own script averages the atoms' charges, and gives any maximum of the density on a bond between two like atoms of a non-metal or metalloid to those atoms.", "Electrons between the atoms, as in an electride, count as an atom's unless the density has a maximum there."], "caution": "The crystal's structure or ground state is in some doubt; see the notes after the results.", "values": {"mean_charges_e": {"Nb": 1.42, "Se": -0.85}, "charges_of_unlike_sites_e": {"Nb1": 1.59, "Nb2": 1.39, "Nb3": 1.36, "Nb4": 1.41, "Nb5": 1.37, "Nb6": 1.36, "Nb7": 1.39, "Nb8": 1.57, "Nb9": 1.39, "Nb10": 1.4, "Nb11": 1.39, "Nb12": 1.43, "Se1": -0.89, "Se2": -0.91, "Se3": -0.78, "Se4": -0.81, "Se5": -0.88, "Se6": -0.75, "Se7": -0.88, "Se8": -0.91, "Se9": -0.76, "Se10": -0.9, "Se11": -0.78, "Se12": -0.81, "Se13": -0.89, "Se14": -0.92, "Se15": -0.78, "Se16": -0.93, "Se17": -0.89, "Se18": -0.91, "Se19": -0.9, "Se20": -0.79}, "mean_basin_volumes_Å3": {"Nb": 14.4, "Se": 25.0}}, "structure": {"cell": {"a": 8.26, "b": 9.278, "c": 9.65, "alpha": 93.96, "beta": 95.02, "gamma": 113.44}, "sites": [["Nb", "1a", 0, 0, 0], ["Nb", "1a", 0.0299, 0.8954, 0.504], ["Nb", "1a", 0.1449, 0.3107, 0.6042], ["Nb", "1a", 0.2325, 0.7058, 0.7028], ["Nb", "1a", 0.3387, 0.1051, 0.8027], ["Nb", "1a", 0.4355, 0.5025, 0.8922], ["Nb", "1a", 0.5485, 0.911, 0.0025], ["Nb", "1a", 0.5914, 0.3943, 0.5977], ["Nb", "1a", 0.6387, 0.3033, 0.1082], ["Nb", "1a", 0.7421, 0.7086, 0.2005], ["Nb", "1a", 0.8402, 0.1034, 0.2989], ["Nb", "1a", 0.9313, 0.5036, 0.4062], ["Se", "1a", 0.0023, 0.0544, 0.733], ["Se", "1a", 0.0496, 0.9546, 0.2498], ["Se", "1a", 0.1047, 0.4526, 0.8326], ["Se", "1a", 0.1338, 0.3594, 0.3414], ["Se", "1a", 0.2094, 0.8537, 0.9357], ["Se", "1a", 0.2297, 0.7515, 0.4413], ["Se", "1a", 0.3043, 0.2562, 0.0331], ["Se", "1a", 0.3252, 0.1405, 0.5343], ["Se", "1a", 0.4119, 0.6571, 0.1258], ["Se", "1a", 0.4328, 0.5713, 0.6321], ["Se", "1a", 0.5074, 0.0495, 0.233], ["Se", "1a", 0.5339, 0.9569, 0.739], ["Se", "1a", 0.598, 0.4536, 0.3316], ["Se", "1a", 0.6443, 0.3544, 0.8494], ["Se", "1a", 0.7014, 0.8518, 0.4273], ["Se", "1a", 0.7333, 0.7464, 0.9297], ["Se", "1a", 0.8044, 0.2488, 0.5318], ["Se", "1a", 0.8421, 0.1748, 0.0394], ["Se", "1a", 0.8973, 0.6507, 0.6385], ["Se", "1a", 0.937, 0.5572, 0.1457]], "relaxed_in": "r²SCAN", "starting_structure": "a guess, made by putting other elements into another crystal's structure, and relaxing or resizing it with learned potentials"}, "ground_state": {"method": "r²SCAN", "program": "our DFT code", "energy_above_hull_meV_per_atom": 20, "magnetic_order": "none"}, "notes_on_the_results": {"notes": ["The remaining notes are on the crystal's structure and ground state.", "The ground state's bands, in r²SCAN, touch or overlap only slightly, and that functional can close a real gap."]}, "run_times": {"this_property": ["Our DFT code, r²SCAN single point with Bader charges (32 atoms, 144 k-points): 4.1 min on 16 vCPUs (Intel Xeon)."]}}